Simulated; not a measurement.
{"property": "nucleation of a metal on a surface: a small cluster", "metal": "W", "atoms": 2, "substrate": "bare bixbyite In₂O₃(111)", "series": ["W clusters on bare bixbyite In₂O₃(111), by the number of atoms", "Clusters of 2 atoms on bare bixbyite In₂O₃(111), by the metal", "Clusters of 2 W atoms, by the substrate"], "slab": "The slab was cut from the bulk crystal, with 3 trilayers, of which the lowest is held. Its back is bare and relaxed. Its cell has 120 atoms. A metal can give electrons to this oxide's low empty band. Its energies would then depend more on the cell, the k-mesh and any self-trapping, which weren't tested here.", "method": "Plane-wave PAW DFT, with a dipole correction, a 2×2 k-mesh and 0.03 eV of Gaussian smearing, from which the energies are extrapolated to none. r²SCAN+rVV10 (cutoff 570 eV) chose the structures. PBEsol (510 eV) and rev-vdW-DF2 (510 eV) relaxed those again wherever they give a value, with no wider search. All are on r²SCAN+rVV10's lattice. HSE06+D3(BJ) (510 eV) gives single points on r²SCAN+rVV10's structures. In the DFT code each final energy had a search for lower electronic states with collinear spins, which doesn't try every magnetic order. There is no spin–orbit, zero-point or thermal term, and no vibrations were calculated. The free atom is in each method's lowest state, which needn't be the real atom's.", "search": "The learned potentials PET-MAD-S v1.6.0 and PET-OMat-S v1.0.0 (with D3) and a third one relaxed 486 random, grown and altered starts, some of them as deep as the lone adatom, and any that split or came within 4.3 Å of its periodic image was dropped. r²SCAN+rVV10 at 450 eV on a 1×1 k-mesh shifted off Γ began to relax 16 of their low structures, and went on with 5, of which 2 had the full settings. A potential also chose some of the relaxations' steps, but every structure here ends on DFT's own forces (at most 0.06 eV/Å, or 0.08 in the other relaxed methods). The lone adatom was relaxed from a structure that another search had found.", "definitions": "On the learned potentials most of this metal's clusters break bonds of this surface, so flat and heaped ones aren't compared. The energies are of the lowest structure that was met by relaxing clusters onto the surface, and include any reaction, so the binding against free atoms is only a lower bound. A positive binding is a gain.", "known_errors": "This method missed our own marks against measurements. In r²SCAN+rVV10, dimers' binding on metals had a median error of 47% (0.09 eV; always guessing the measured median gives 34%), too strong in 6 of 14, with the right sign in 10 of 11 changes over 0.1 eV. Lone atoms' binding, nearly all on metals, had a median error of 26% (0.53 eV; always guessing the measured median gives 15%), too strong in 21 of 26, with the right sign in 48 of 62 changes over 0.1 eV. Whether the flat cluster of six is the lower gave the observed wetting in 50 of 59 pairs, and wrongly said 'wets' in 9 and 'does not wet' in 0, while guessing that metals alone are wetted gets 50. No nitride, silica or passivated face was among these. A search of twice the effort from another seed, on 5 random pairs of this sort, ended over 0.1 eV lower for 3 of 10 structures and as much higher for 1 (by at most 0.6 eV, or 4% of that one's binding against free atoms).", "doubts": ["Some of these results are doubtful; see the notes after them."], "energies_eV": {"binding per atom, against lone adatoms": {"r²SCAN+rVV10": -1.04, "PBEsol": -0.94, "rev-vdW-DF2": -0.86, "HSE06+D3(BJ)": -0.78}, "energy per atom over the bulk metal": {"r²SCAN+rVV10": 0.36, "PBEsol": -0.53, "rev-vdW-DF2": -1.16}, "binding per atom, against free atoms": {"r²SCAN+rVV10": 7.99, "PBEsol": 9.67, "rev-vdW-DF2": 9.89, "HSE06+D3(BJ)": 7.62}}, "agreement_on_the_sign": {"binding per atom, against lone adatoms": "all 4 methods agree"}, "structures_in_r²SCAN+rVV10": {"surface_cell_ang": [[14.32, 0.0], [-7.16, 12.4]], "lowest": {"shape": "a line", "distances_between_neighbours_ang": [3.33], "each_atom's_nearest_in_the_slab_ang": ["O 1.83, O 1.88, O 1.96, O 2.00", "O 1.80, O 1.88, O 2.02, O 2.02"], "heights_over_the_clean_slab's_highest_atom_but_H_ang": [-0.94, -1.35], "slab_bonds_parted": {"In–In": 8, "In–O": 11}, "largest_move_of_a_slab_atom_but_H_ang": 5.67, "bader_charge_e": 5.48, "atoms'_Hirshfeld_moments_muB": [0.6, 0.7], "moment_of_the_cell_muB": 1.6, "work_function_eV": 3.8, "binding_within_the_cluster_lifted_off_and_frozen_eV": 1.07, "binding_of_that_frozen_cluster_to_the_slab_eV": 14.91, "distance_to_its_periodic_image_ang": 11.0, "atoms_from_its_middle_ang": ["W 0.75 -1.47 0.21", "W -0.75 1.47 -0.21"], "nearest_slab_atoms_ang": ["O -1.47 2.97 0.49", "O 1.95 -0.79 -0.99", "O 0.93 2.15 -0.70", "O 2.10 -2.34 1.19", "O -0.86 -2.29 0.96", "O 0.22 0.25 1.08", "O -1.17 1.89 -2.14", "O -0.89 -0.45 -1.01", "O 0.73 -3.28 -0.87", "O -2.56 0.62 0.91", "In 0.79 2.73 -2.81", "In 2.21 -4.42 0.25", "In -0.98 -0.11 -3.12", "In -2.58 -1.31 0.02", "In -1.34 0.19 2.83", "In -1.04 -4.31 -0.09"]}}, "states_in_HSE06+D3(BJ)": {"lowest": {"moment_of_the_cell_muB": 2.0, "highest_filled_and_lowest_empty_level_on_the_mesh_from_the_vacuum_eV": [-3.66, -3.56]}, "clean slab": {"band_edges_from_the_vacuum_on_a_3x3_mesh_through_Gamma_eV": [-7.18, -4.8]}}, "lone_adatom": {"binding_against_the_free_atom_eV": {"r²SCAN+rVV10": 9.03, "PBEsol": 10.61, "rev-vdW-DF2": 10.75, "HSE06+D3(BJ)": 8.4}, "in_r²SCAN+rVV10": {"each_atom's_nearest_in_the_slab_ang": ["O 1.78, O 1.86, O 1.86, O 2.02"], "heights_over_the_clean_slab's_highest_atom_but_H_ang": [-0.88], "slab_bonds_parted": {"In–In": 4, "In–O": 6}, "largest_move_of_a_slab_atom_but_H_ang": 3.37, "bader_charge_e": 3.05, "atoms'_Hirshfeld_moments_muB": [0.0], "moment_of_the_cell_muB": 0.0, "highest_filled_and_lowest_empty_level_on_the_mesh_from_the_vacuum_eV": [-4.16, -3.94]}}, "free_atom's_unpaired_electrons": {"r²SCAN+rVV10": 6.0, "PBEsol": 6.0, "rev-vdW-DF2": 6.0, "HSE06+D3(BJ)": 6.0}, "bulk_metal_cohesive_energy_eV": {"r²SCAN+rVV10": 8.35, "PBEsol": 9.14, "rev-vdW-DF2": 8.73}, "clean_slab_in_r²SCAN+rVV10": {"band_edges_from_the_vacuum_on_a_3x3_mesh_through_Gamma_eV": [-6.5, -5.1]}, "notes_on_the_results": {"doubts": ["The lone adatom lies 0.9 Å below the slab's highest atom but H, and so in the surface or a hollow of it.", "Under the lowest cluster, a slab atom over 4.5 Å away moved by 5.7 Å, so its energy may include a change of the surface itself.", "An atom of the lowest cluster lies 1.4 Å below the slab's highest atom but H, and so in the surface or a hollow of it.", "On the learned potentials, bonds of the slab parted under 81% of the clusters of four that were let down on it. Such structures are many, so a lower one may well have been missed, for the lone adatom too.", "The program questioned the state or energy of the lone adatom in HSE06+D3(BJ) (gap_may_close) and the lowest cluster in HSE06+D3(BJ) (gap_may_close)."]}, "run_times": ["relaxations with a learned potential, and not DFT, 3 runs (121 to 122 atoms): 7 to 14 s each on one shared H100.", "search for a cluster's structures on the learned potential PET-MAD-S v1.6.0, 2 runs (121 to 122 atoms): 582 to 939 s each on 8 vCPUs (Intel Xeon).", "search for a cluster's structures on the learned potential PET-OMat-S v1.0.0, 2 runs (121 to 122 atoms): 491 to 933 s each on 8 vCPUs (Intel Xeon).", "r²SCAN+rVV10 points of a first look at a cluster, in the DFT code, 3 runs (122 atoms): 22 to 28 s each on one H100.", "r²SCAN+rVV10 points of a first look at a cluster (first steps chosen on PET-MAD-S v1.6.0, corrected to them), in the DFT code, 2 runs (121 to 122 atoms): 740 to 818 s each on 8 vCPUs (Intel Xeon).", "r²SCAN+rVV10 points of a first look at a cluster (first steps chosen on PET-OMat-S v1.0.0, corrected to them), in the DFT code, 2 runs (121 to 122 atoms): 456 to 610 s each on 8 vCPUs (AMD EPYC, AMD EPYC 9755).", "r²SCAN+rVV10 points of a first look at a cluster, in the DFT code, 9 runs (121 to 122 atoms): 239 to 1,074 s each on 8 vCPUs (AMD EPYC, AMD EPYC 9755, Intel Xeon).", "r²SCAN+rVV10 points that relax a cluster (first steps chosen on PET-OMat-S v1.0.0, corrected to them), in the DFT code (122 atoms): 5,247 s on 8 vCPUs (Intel Xeon).", "r²SCAN+rVV10 points that relax a cluster, in the DFT code (122 atoms): 19 s on one H100.", "r²SCAN+rVV10 points that relax a cluster (first steps chosen on PET-MAD-S v1.6.0, corrected to them), in the DFT code (122 atoms): 344 s on 8 vCPUs (AMD EPYC 9755).", "r²SCAN+rVV10 points that relax a cluster, with the search for lower states (first steps chosen on PET-OMat-S v1.0.0, corrected to them), in the DFT code (122 atoms): 1,988 s on 16 vCPUs (AMD EPYC).", "search for a cluster's structures at the lone adatom's depth, on the learned potential PET-MAD-S v1.6.0, 2 runs (122 atoms): 310 to 523 s each on 16 vCPUs (AMD EPYC).", "search for a cluster's structures at the lone adatom's depth, on the learned potential PET-OMat-S v1.0.0, 2 runs (122 atoms): 215 to 430 s each on 16 vCPUs (AMD EPYC).", "r²SCAN+rVV10 points of a first look at a cluster (first steps chosen on PET-MAD-S v1.6.0, corrected to them), in the DFT code, 4 runs (122 atoms): 30 to 42 s each on one H100.", "r²SCAN+rVV10 points of a first look at a cluster (first steps chosen on PET-OMat-S v1.0.0, corrected to them), in the DFT code, 4 runs (122 atoms): 29 to 39 s each on one H100.", "r²SCAN+rVV10 points that relax a cluster (first steps chosen on PET-OMat-S v1.0.0, corrected to them), in the DFT code, 2 runs (122 atoms): 53 to 54 s each on one H100.", "r²SCAN+rVV10 points that relax a cluster, with the search for lower states (first steps chosen on PET-OMat-S v1.0.0, corrected to them), in the DFT code (122 atoms): 116 s on one H100.", "PBEsol points that relax a cluster, with the search for lower states (first steps chosen on PET-OMat-S v1.0.0, corrected to them), in the DFT code (122 atoms): 70 s on one H100.", "rev-vdW-DF2 points that relax a cluster, with the search for lower states (first steps chosen on PET-OMat-S v1.0.0, corrected to them), in the DFT code (122 atoms): 89 s on one H100.", "HSE06+D3(BJ) single point of a cluster on its slab, with the search for lower states, in the DFT code, 3 runs (121 to 122 atoms): 84 to 124 s each on one H100.", "r²SCAN+rVV10 single points of a cluster lifted off its slab, with the search for lower states, in the DFT code (2 atoms): 13 s on one H100.", "r²SCAN+rVV10 relaxation of a clean slab (120 atoms): 745 s on 16 vCPUs (AMD EPYC 9755).", "test of whether clusters break a slab's bonds, on the learned potential PET-MAD-S v1.6.0 (124 atoms): 341 s on 4 vCPUs (AMD EPYC).", "test of whether clusters break a slab's bonds, on the learned potential PET-OMat-S v1.0.0 (124 atoms): 174 s on 4 vCPUs (Intel Xeon).", "drawing of a cluster's random starts, 5 runs (121 to 123 atoms): 2 to 4 s each on 4 vCPUs (AMD EPYC).", "r²SCAN+rVV10 points that relax a cluster, in the DFT code, 2 runs (121 atoms): 105 to 176 s each on 8 vCPUs (AMD EPYC, AMD EPYC 9755).", "r²SCAN+rVV10 points that relax a cluster, with the search for lower states, in the DFT code (121 atoms): 1,961 s on 16 vCPUs (AMD EPYC 9755).", "PBEsol relaxation of a clean slab, 2 runs (120 atoms): 39 to 640 s each on 16 vCPUs (AMD EPYC, Intel Xeon).", "PBEsol points that relax a cluster, with the search for lower states, in the DFT code (121 atoms): 468 s on 16 vCPUs (Intel Xeon).", "rev-vdW-DF2 relaxation of a clean slab, 2 runs (120 atoms): 103 to 261 s each on 16 vCPUs (AMD EPYC, Intel Xeon).", "rev-vdW-DF2 points that relax a cluster, with the search for lower states, in the DFT code (121 atoms): 386 s on 16 vCPUs (AMD EPYC).", "HSE06+D3(BJ) single point, with no result as it ran out of memory: 3,815 s on 32 vCPUs (Intel Xeon).", "r²SCAN+rVV10 points that relax a cluster, with the search for lower states, in the DFT code (121 atoms): 31 s on one H100.", "PBEsol points that relax a cluster, with the search for lower states, in the DFT code (121 atoms): 23 s on one H100.", "rev-vdW-DF2 points that relax a cluster, with the search for lower states, in the DFT code (121 atoms): 26 s on one H100.", "r²SCAN+rVV10 single point of a clean slab, with the search for lower states, in the DFT code (120 atoms): 225 s on 16 vCPUs (AMD EPYC).", "r²SCAN+rVV10 states of a free atom in the DFT code (1 atoms): 43 s on 8 vCPUs (AMD EPYC).", "r²SCAN+rVV10 relaxation of a bulk metal in the DFT code (1 atoms): 11 s on 8 vCPUs (AMD EPYC).", "r²SCAN+rVV10 single point of a clean slab, for its band edges, in the DFT code (120 atoms): 33 s on 32 vCPUs (AMD EPYC).", "PBEsol single point of a clean slab, with the search for lower states, in the DFT code (120 atoms): 249 s on 16 vCPUs (Intel Xeon 6975P-C).", "PBEsol states of a free atom in the DFT code (1 atoms): 14 s on 8 vCPUs (AMD EPYC).", "PBEsol relaxation of a bulk metal in the DFT code (1 atoms): 8 s on 8 vCPUs (AMD EPYC).", "rev-vdW-DF2 single point of a clean slab, with the search for lower states, in the DFT code (120 atoms): 457 s on 16 vCPUs (Intel Xeon).", "rev-vdW-DF2 states of a free atom in the DFT code (1 atoms): 27 s on 8 vCPUs (AMD EPYC).", "rev-vdW-DF2 relaxation of a bulk metal in the DFT code (1 atoms): 9 s on 8 vCPUs (AMD EPYC).", "HSE06+D3(BJ) single point of a clean slab, with the search for lower states, in the DFT code (120 atoms): 1,330 s on 32 vCPUs (AMD EPYC).", "HSE06+D3(BJ) states of a free atom in the DFT code (1 atoms): 36 s on 8 vCPUs (AMD EPYC).", "HSE06+D3(BJ) single point of a clean slab, for its band edges, in the DFT code (120 atoms): 522 s on 32 vCPUs (AMD EPYC 9755)."]}